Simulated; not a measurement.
{"property": "nucleation of a metal on a surface: a small cluster, flat against heaped", "metal": "Mn", "atoms": 4, "substrate": "bare GaAs(110)", "series": ["Mn clusters on bare GaAs(110), by the number of atoms", "Clusters of 4 atoms on bare GaAs(110), by the metal", "Clusters of 4 Mn atoms, by the substrate"], "slab": "The slab was cut from the bulk crystal, with 5 atomic layers and a bare, relaxed back. The lowest 2 are held. Its cell has 60 atoms.", "method": "Plane-wave PAW DFT, with a dipole correction, a 2×2 k-mesh shifted off Γ and 0.03 eV of Gaussian smearing, from which the energies are extrapolated to none. r²SCAN+rVV10 (cutoff 510 eV) chose the structures. PBEsol (420 eV) and rev-vdW-DF2 (420 eV) relaxed those again wherever they give a value, with no wider search. All are on r²SCAN+rVV10's lattice. HSE06+D3(BJ) (420 eV) gives single points on r²SCAN+rVV10's structures. In the DFT code each final energy had a search for lower electronic states with collinear spins, which doesn't try every magnetic order. There is no spin–orbit, zero-point or thermal term, and no vibrations were calculated. The free atom is in each method's lowest state, which needn't be the real atom's.", "search": "The learned potentials PET-MAD-S v1.6.0 and PET-OMat-S v1.0.0 (with D3) and a third one relaxed 470 random, grown and altered starts, and any that split or came within 4.3 Å of its periodic image was dropped. r²SCAN+rVV10 at 450 eV on a 1×1 k-mesh shifted off Γ began to relax 24 of their low structures, and went on with 9, of which 3 had the full settings. A potential also chose some of the relaxations' steps, but every structure here ends on DFT's own forces (at most 0.06 eV/Å, or 0.08 in the other relaxed methods).", "definitions": "A cluster is heaped if an atom sits on top of others, or stands over 1.2 Å above one and clearly further from the slab, so an upright one counts. Any other is called flat, and can be tilted, puckered or even three-dimensional. Either may be a saddle. One under which a bond of the slab has parted counts apart, as reacted. Reactions, alloying and defects weren't searched for. But for their difference, the energies are of the lower of flat and heaped, and a positive binding is a gain.", "known_errors": "This method missed our own marks against measurements. In r²SCAN+rVV10, dimers' binding on metals had a median error of 47% (0.09 eV; always guessing the measured median gives 34%), too strong in 6 of 14, with the right sign in 10 of 11 changes over 0.1 eV. Lone atoms' binding, nearly all on metals, had a median error of 26% (0.53 eV; always guessing the measured median gives 15%), too strong in 21 of 26, with the right sign in 48 of 62 changes over 0.1 eV. Whether the flat cluster of six is the lower gave the observed wetting in 50 of 59 pairs, and wrongly said 'wets' in 9 and 'does not wet' in 0, while guessing that metals alone are wetted gets 50. No nitride, silica or passivated face was among these. A search of twice the effort from another seed, on 25 random pairs of this sort, ended over 0.1 eV lower for 8 of 129 structures and as much higher for 1 (by at most 1.2 eV, or 11% of that one's binding against free atoms). It found 6 forms that the first hadn't, and missed 3. With a denser mesh (and a metal one layer thicker) or a wider sheet, the binding per atom of 12 clusters of four against free atoms moved by at most 0.09 eV (2%). Heaped less flat moved by at most 0.11 eV (10% of its mean size), but for one case whose new search missed the lowest heap, by 2.0 eV.", "doubts": ["Some of these results are doubtful; see the notes after them."], "note": "Its flat form's atoms differ in height by 0.9 Å, so that form isn't a level layer.", "energies_eV": {"heaped less flat, for the whole cluster (positive if flat is lower)": {"r²SCAN+rVV10": -0.11, "rev-vdW-DF2": 0.24, "HSE06+D3(BJ)": -0.27}, "binding per atom, against lone adatoms": {"r²SCAN+rVV10": 0.2, "rev-vdW-DF2": 0.43, "HSE06+D3(BJ)": 0.11}, "binding of the last atom, against a lone adatom": {"r²SCAN+rVV10": 0.28, "rev-vdW-DF2": 0.73}, "binding per atom, against free atoms": {"r²SCAN+rVV10": 2.53, "rev-vdW-DF2": 2.58, "HSE06+D3(BJ)": 2.2}, "binding against two clusters, of 2 and 2 atoms": {"r²SCAN+rVV10": 0.43, "rev-vdW-DF2": 0.64, "HSE06+D3(BJ)": 0.54}}, "agreement_on_the_sign": {"heaped less flat, for the whole cluster (positive if flat is lower)": "the methods disagree", "binding per atom, against lone adatoms": "all 3 methods agree"}, "changes_of_form": ["In PBEsol the heaped cluster reacted with the surface.", "The methods' values for the heaped cluster are of unlike magnetic states, whose atoms' moments sum to 16.7 μB in r²SCAN+rVV10, 7.3 μB in PBEsol, 15.9 μB in rev-vdW-DF2 and 17.1 μB in HSE06+D3(BJ)."], "reacted_over_the_lowest_intact_in_r²SCAN+rVV10_eV": -0.14, "structures_in_r²SCAN+rVV10": {"surface_cell_ang": [[11.98, 0.0], [0.0, 11.3]], "flat": {"shape": "planar", "raised_atoms": 0, "distances_between_neighbours_ang": [2.69, 2.78, 2.84], "each_atom's_nearest_in_the_slab_ang": ["Ga 2.52, As 2.53, As 2.60, As 2.77", "As 2.57, As 2.59, Ga 2.61, Ga 2.62, Ga 2.67, As 2.72", "As 2.49, As 2.49, Ga 2.58, As 2.79", "Ga 2.46, As 2.59, As 2.62, Ga 2.70, Ga 2.80"], "heights_over_the_clean_slab's_highest_atom_but_H_ang": [0.31, -0.62, 0.24, -0.11], "largest_move_of_a_slab_atom_but_H_ang": 1.29, "bader_charge_e": 2.99, "atoms'_Hirshfeld_moments_muB": [4.3, -4.0, 4.1, -4.0], "moment_of_the_cell_muB": 0.0, "highest_filled_and_lowest_empty_level_on_the_mesh_from_the_vacuum_eV": [-4.54, -3.81], "binding_within_the_cluster_lifted_off_and_frozen_eV": 2.15, "binding_of_that_frozen_cluster_to_the_slab_eV": 7.88, "distance_to_its_periodic_image_ang": 5.2, "atoms_from_its_middle_ang": ["Mn -3.35 -0.43 0.36", "Mn -1.13 0.75 -0.58", "Mn 0.99 -0.81 0.29", "Mn 3.49 0.49 -0.07"], "nearest_slab_atoms_ang": ["Ga 5.29 2.16 -0.07", "As -1.23 -1.90 0.02", "As 3.13 -2.07 0.02", "Ga -3.18 2.09 0.37", "As -4.87 -2.42 0.02", "As -3.01 0.35 -2.28", "Ga 1.13 1.76 0.25", "As -0.92 3.25 0.07", "As 5.06 0.38 -2.16", "Ga -1.03 -1.20 -2.41", "As 0.98 0.33 -2.26", "Ga 3.01 -1.12 -2.31", "As 3.05 3.28 0.10", "Ga -4.98 -1.16 -2.19", "Ga 0.83 -4.09 0.51"]}, "heaped": {"shape": "three-dimensional", "raised_atoms": 1, "distances_between_neighbours_ang": [2.66, 2.66, 2.9, 3.05], "each_atom's_nearest_in_the_slab_ang": ["As 2.60, Ga 2.62, As 2.73, As 2.84", "As 2.60, Ga 2.62, As 2.73, As 2.84", "As 2.53, As 2.53, As 2.54, Ga 2.77, Ga 2.77, Ga 2.90", "As 2.54, Ga 2.55, Ga 2.55"], "heights_over_the_clean_slab's_highest_atom_but_H_ang": [0.37, 0.37, -1.6, 1.29], "largest_move_of_a_slab_atom_but_H_ang": 1.26, "bader_charge_e": 2.48, "atoms'_Hirshfeld_moments_muB": [4.3, 4.3, 4.0, 4.2], "moment_of_the_cell_muB": 18.0, "highest_filled_and_lowest_empty_level_on_the_mesh_from_the_vacuum_eV": [-4.45, -3.76], "binding_within_the_cluster_lifted_off_and_frozen_eV": 3.62, "binding_of_that_frozen_cluster_to_the_slab_eV": 6.52, "distance_to_its_periodic_image_ang": 8.9, "atoms_from_its_middle_ang": ["Mn 1.53 -1.07 0.26", "Mn -1.52 -1.06 0.26", "Mn 0.00 1.21 -1.71", "Mn 0.00 0.92 1.18"], "nearest_slab_atoms_ang": ["As -2.05 -0.11 -2.36", "As 2.05 -0.11 -2.36", "As 0.00 3.14 -0.04", "Ga -2.18 1.45 -0.02", "Ga 2.18 1.45 -0.02", "As 0.00 -3.08 -0.35", "As 3.80 -2.57 0.01", "As -3.80 -2.56 0.01", "Ga 0.00 -1.60 -2.44", "As 0.00 2.72 -4.29", "Ga 0.00 4.18 -2.25", "Ga -2.18 -4.05 -0.82", "Ga 2.17 -4.05 -0.83", "Ga 2.03 1.32 -4.36", "Ga -2.03 1.32 -4.36"]}, "reacted": {"shape": "planar", "distances_between_neighbours_ang": [2.63, 2.66, 3.09], "each_atom's_nearest_in_the_slab_ang": ["As 2.60, Ga 2.68, Ga 2.68, As 2.72, As 2.74, Ga 2.95", "Ga 2.48, As 2.50, As 2.58, As 2.62, Ga 2.73", "As 2.46, As 2.51, Ga 2.64", "As 2.51, As 2.52, As 2.64, Ga 2.65, Ga 2.68, Ga 2.80"], "heights_over_the_clean_slab's_highest_atom_but_H_ang": [-0.31, -0.04, 0.74, -0.02], "slab_bonds_parted": {"As–Ga": 4}, "largest_move_of_a_slab_atom_but_H_ang": 2.84, "bader_charge_e": 2.96, "atoms'_Hirshfeld_moments_muB": [4.1, 3.9, -4.3, -3.8], "moment_of_the_cell_muB": 0.0, "highest_filled_and_lowest_empty_level_on_the_mesh_from_the_vacuum_eV": [-4.66, -4.34], "distance_to_its_periodic_image_ang": 7.5, "atoms_from_its_middle_ang": ["Mn -0.60 -2.17 -0.40", "Mn 0.22 1.66 -0.13", "Mn -1.98 0.38 0.64", "Mn 2.35 0.13 -0.11"], "nearest_slab_atoms_ang": ["As -3.26 -1.54 -0.22", "Ga -1.88 2.97 0.10", "As 0.32 -0.41 1.26", "As 4.38 -1.38 -0.15", "As 0.53 4.23 -0.25", "As -1.22 1.23 -2.27", "As 2.64 1.28 -2.46", "Ga 2.73 2.74 -0.37", "Ga 0.16 -4.58 0.50", "Ga 2.03 -2.42 -0.87", "As -1.24 -4.17 -2.14", "Ga 0.74 -0.39 -2.33", "Ga 4.68 -0.10 -2.30", "Ga -3.27 -0.15 -2.26"]}}, "states_in_HSE06+D3(BJ)": {"flat": {"moment_of_the_cell_muB": 0.0, "highest_filled_and_lowest_empty_level_on_the_mesh_from_the_vacuum_eV": [-4.52, -3.53]}, "heaped": {"moment_of_the_cell_muB": 18.0, "highest_filled_and_lowest_empty_level_on_the_mesh_from_the_vacuum_eV": [-4.42, -3.46]}, "clean slab": {"band_edges_from_the_vacuum_on_a_2x2_mesh_through_Gamma_eV": [-5.33, -4.0]}, "D3's_part_of_heaped_less_flat_which_can_jump_with_coordination_eV": 0.02}, "lone_adatom": {"binding_against_the_free_atom_eV": {"r²SCAN+rVV10": 2.33, "PBEsol": 2.59, "rev-vdW-DF2": 2.15, "HSE06+D3(BJ)": 2.09}, "in_r²SCAN+rVV10": {"each_atom's_nearest_in_the_slab_ang": ["Ga 2.51, As 2.68, As 2.68"], "heights_over_the_clean_slab's_highest_atom_but_H_ang": [0.55], "largest_move_of_a_slab_atom_but_H_ang": 0.72, "bader_charge_e": 0.76, "atoms'_Hirshfeld_moments_muB": [4.7], "moment_of_the_cell_muB": 5.0, "highest_filled_and_lowest_empty_level_on_the_mesh_from_the_vacuum_eV": [-4.83, -3.7]}}, "free_atom's_unpaired_electrons": {"r²SCAN+rVV10": 5.0, "PBEsol": 5.0, "rev-vdW-DF2": 5.0, "HSE06+D3(BJ)": 5.0}, "clean_slab_in_r²SCAN+rVV10": {"band_edges_from_the_vacuum_on_a_2x2_mesh_through_Gamma_eV": [-5.17, -4.16]}, "other_runs": "Those of the lone adatom, the clean slab and the other references are in this pair's record of two atoms, and each smaller cluster's in its own.", "notes_on_the_results": {"doubts": ["Under the flat cluster of 3, a slab atom over 4.5 Å away moved by 1.3 Å, so its energy may include a change of the surface itself.", "An atom of the heaped cluster of 3 lies 2.0 Å below the slab's highest atom but H, and so in the surface or a hollow of it.", "An atom of the flat cluster lies 0.6 Å below the slab's highest atom but H, and so in the surface or a hollow of it.", "Under the heaped cluster, a slab atom over 4.5 Å away moved by 1.3 Å, so its energy may include a change of the surface itself.", "An atom of the heaped cluster lies 1.6 Å below the slab's highest atom but H, and so in the surface or a hollow of it.", "The lowest cluster of 3 lies at another depth than this size's, by over 1.5 Å. So a binding that counts from such a one includes a change of place, and can be large and of either sign.", "With 3 and 4 Mn a reacted structure lies lower in r²SCAN+rVV10, so the intact ones that the energies use are only metastable.", "The program questioned the state or energy of the flat cluster in HSE06+D3(BJ) (dispersion_reference_change) and the heaped cluster in HSE06+D3(BJ) (dispersion_reference_change)."]}, "run_times": ["relaxations with a learned potential, and not DFT, 5 runs (64 atoms): 1 to 13 s each on one shared H100.", "search for a cluster's structures on the learned potential PET-MAD-S v1.6.0 (64 atoms): 680 s on 8 vCPUs (AMD EPYC).", "search for a cluster's structures on the learned potential PET-OMat-S v1.0.0 (64 atoms): 711 s on 8 vCPUs (AMD EPYC).", "r²SCAN+rVV10 points of a first look at a cluster, in the DFT code, 10 runs (64 atoms): 131 to 588 s each on 8 vCPUs (AMD EPYC, Intel Xeon).", "r²SCAN+rVV10 points of a first look at a cluster (first steps chosen on PET-MAD-S v1.6.0, corrected to them), in the DFT code, 7 runs (64 atoms): 189 to 594 s each on 8 vCPUs (AMD EPYC, Intel Xeon).", "r²SCAN+rVV10 points of a first look at a cluster (first steps chosen on PET-OMat-S v1.0.0, corrected to them), in the DFT code, 7 runs (64 atoms): 191 to 707 s each on 8 vCPUs (AMD EPYC, Intel Xeon).", "r²SCAN+rVV10 points that relax a cluster (first steps chosen on PET-OMat-S v1.0.0, corrected to them), in the DFT code, 5 runs (64 atoms): 292 to 1,399 s each on 8 vCPUs (AMD EPYC, Intel Xeon).", "r²SCAN+rVV10 points that relax a cluster, in the DFT code, 3 runs (64 atoms): 88 to 276 s each on 8 vCPUs (AMD EPYC, Intel Xeon).", "r²SCAN+rVV10 points that relax a cluster (first steps chosen on PET-MAD-S v1.6.0, corrected to them), in the DFT code (64 atoms): 779 s on 8 vCPUs (AMD EPYC).", "r²SCAN+rVV10 points that relax a cluster, with the search for lower states (first steps chosen on PET-OMat-S v1.0.0, corrected to them), in the DFT code, 2 runs (64 atoms): 890 to 1,312 s each on 16 vCPUs (AMD EPYC, Intel Xeon).", "r²SCAN+rVV10 points that relax a cluster, with the search for lower states, in the DFT code (64 atoms): 643 s on 16 vCPUs (Intel Xeon).", "PBEsol points that relax a cluster, with the search for lower states (first steps chosen on PET-OMat-S v1.0.0, corrected to them), in the DFT code (64 atoms): 1,136 s on 16 vCPUs (AMD EPYC).", "rev-vdW-DF2 points that relax a cluster, with the search for lower states (first steps chosen on PET-OMat-S v1.0.0, corrected to them), in the DFT code (64 atoms): 427 s on 16 vCPUs (AMD EPYC).", "HSE06+D3(BJ) single point of a cluster on its slab, with the search for lower states, in the DFT code, 2 runs (64 atoms): 1,676 to 2,568 s each on 32 vCPUs (AMD EPYC, AMD EPYC 9755).", "r²SCAN+rVV10 single points of a cluster lifted off its slab, with the search for lower states, in the DFT code, 2 runs (4 atoms): 163 to 251 s each on 8 vCPUs (AMD EPYC 9755, Intel Xeon).", "PBEsol points that relax a cluster, with the search for lower states, in the DFT code, 2 runs (64 atoms): 325 to 1,387 s each on 16 vCPUs (AMD EPYC, Intel Xeon).", "rev-vdW-DF2 points that relax a cluster, with the search for lower states, in the DFT code (64 atoms): 437 s on 16 vCPUs (Intel Xeon)."]}